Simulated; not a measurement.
{"series": "Adsorption of Hf(NMe2)4 on monoclinic ZrO₂(-111), beyond DFT", "what_changes": "how the surface is ended", "about": "These values are gathered from the members' own records, and the series may have further members that aren't given here. A pair of members is compared in the methods that have both. The methods disagree on it if two put it in opposite orders, each by more than any stated margin, and it's otherwise too close to tell if one is within that margin. Signs are counted likewise. A percentage is null where the mean size is within the margin. Agreement between methods doesn't show that they're right.", "quantities": [{"quantity": "adsorption energy, in eV", "methods_and_checks": ["Plane-wave PAW DFT, with one adsorbate in a periodic slab's cell. A learned potential proposed the poses, r²SCAN+rVV10 relaxed the best, and the other functionals took its lowest structure, which they relaxed again on metals and left as it was elsewhere, so another form may be lower in them. Each value is for the lowest structure found in which the adsorbate stays whole, counted from the clean slab and the free adsorbate, and is negative for binding. A member that reacted in every start, or in effect in its lowest structure, is missing. Reactions weren't searched for and no barrier was calculated, so a member with no remark on a lower product may be only metastable too. Members can also differ in their cell, as each one's coverage shows, and unlike surfaces in their slab's thickness and in how fully they're ended. The methods beyond DFT are single points on r²SCAN+rVV10's structures. The RPA takes the whole slab and PBEsol's orbitals, and rSE adds renormalised single excitations. A CCSD(T)-corrected value is RPA+rSE's on the slab, or failing that r²SCAN+rVV10's, plus CCSD(T)'s difference from it on a capped cluster."], "members": [{"member": "bare monoclinic ZrO₂(-111)", "note": "0.8 per nm²; Hf bonded to the surface's O at 2.17 Å; in r²SCAN+rVV10 its class is unchecked against measurements; in RPA+rSE its class is unchecked against measurements", "RPA+rSE": -3.91, "RPA": -3.42, "r²SCAN+rVV10": -3.73, "rev-vdW-DF2": -3.08, "RPBE-D3": -2.98, "HSE06-D3": -3.98, "ωB97M-V": -4.11}, {"member": "hydroxylated monoclinic ZrO₂(-111), with 4.5 bridging OH per nm²", "note": "0.8 per nm²; Hf bonded to the surface's O at 2.16 Å, hydrogen-bonded, with 1 Zr–O bond of the slab opened; in r²SCAN+rVV10 its class is unchecked against measurements; in RPA+rSE its class is unchecked against measurements", "RPA+rSE": -3.11, "RPA": -2.61, "r²SCAN+rVV10": -2.99, "rev-vdW-DF2": -2.35, "RPBE-D3": -2.4, "HSE06-D3": -3.18, "ωB97M-V": -3.26}], "agreement": {"margin": 0.05, "all methods": {"on_each_member's_sign": {"agree": 2, "disagree": 0}, "on_each_pair's_order": {"agree": 1, "disagree": 0}}, "RPA against RPA+rSE": {"on_each_member's_sign": {"agree": 2, "disagree": 0}, "on_each_pair's_order": {"agree": 1, "disagree": 0}, "mean_difference": 0.495, "mean_absolute_difference_as_percent_of_the_mean_size": 14.1, "mean_absolute_difference_in_changes_between_members_as_percent_of_their_mean_size": 1.2}, "r²SCAN+rVV10 against RPA+rSE": {"on_each_member's_sign": {"agree": 2, "disagree": 0}, "on_each_pair's_order": {"agree": 1, "disagree": 0}, "mean_difference": 0.15, "mean_absolute_difference_as_percent_of_the_mean_size": 4.3, "mean_absolute_difference_in_changes_between_members_as_percent_of_their_mean_size": 7.5}, "rev-vdW-DF2 against RPA+rSE": {"on_each_member's_sign": {"agree": 2, "disagree": 0}, "on_each_pair's_order": {"agree": 1, "disagree": 0}, "mean_difference": 0.795, "mean_absolute_difference_as_percent_of_the_mean_size": 22.6, "mean_absolute_difference_in_changes_between_members_as_percent_of_their_mean_size": 8.8}, "RPBE-D3 against RPA+rSE": {"on_each_member's_sign": {"agree": 2, "disagree": 0}, "on_each_pair's_order": {"agree": 1, "disagree": 0}, "mean_difference": 0.82, "mean_absolute_difference_as_percent_of_the_mean_size": 23.4, "mean_absolute_difference_in_changes_between_members_as_percent_of_their_mean_size": 27.5}, "HSE06-D3 against RPA+rSE": {"on_each_member's_sign": {"agree": 2, "disagree": 0}, "on_each_pair's_order": {"agree": 1, "disagree": 0}, "mean_difference": -0.07, "mean_absolute_difference_as_percent_of_the_mean_size": 2.0, "mean_absolute_difference_in_changes_between_members_as_percent_of_their_mean_size": 0.0}, "ωB97M-V against RPA+rSE": {"on_each_member's_sign": {"agree": 2, "disagree": 0}, "on_each_pair's_order": {"agree": 1, "disagree": 0}, "mean_difference": -0.175, "mean_absolute_difference_as_percent_of_the_mean_size": 5.0, "mean_absolute_difference_in_changes_between_members_as_percent_of_their_mean_size": 6.3}}}]}